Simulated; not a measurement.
{"series": "A free film of α (corundum, R-3c) Al2O3 with (11-20) faces, 6 layers of cations thick, at its crystal's own lattice, with n × (HF taken up) on each face of the cell", "what_changes": "the number n", "about": "These values are gathered from the members' own records, and the series may have further members that aren't given here. A pair of members is compared in the methods that have both. The methods disagree on it if two put it in opposite orders, each by more than any stated margin, and it's otherwise too close to tell if one is within that margin. Signs are counted likewise. A percentage is null where the mean size is within the margin. Agreement between methods doesn't show that they're right.", "quantities": [{"quantity": "the mean surface energy of its two faces, against free HF at 0 K, in J/m²", "methods_and_checks": ["Single points, in VASP unless another code is named, on r²SCAN+rVV10 structures that the learned potential PET-MAD searched, at 0 K with static nuclei. One-shot HSE06 is HSE06's energy and levels on r²SCAN+rVV10's orbitals, without self-consistency. It hasn't been checked against measurements. A search with twice the effort, from another seed, found a lower form, by over 0.02 J/m², in 3 of 34 films with an ending or moved ions that keep their phase. The largest gain was 0.09 J/m², or 8% of their mean surface energy. The records give the forms so found, but a film with no such start may have missed as much."], "members": [{"member": "n = 2", "r²SCAN+rVV10": 0.067, "r²SCAN": -0.072, "PBEsol": -0.022, "LDA": -0.127, "one-shot HSE06": -0.03}, {"member": "n = 4", "note": "Some of its molecules are on no cation, and its levels depend on how those are turned, so they aren't compared.", "r²SCAN+rVV10": -1.307, "r²SCAN": -1.354, "PBEsol": -1.188, "LDA": -1.571, "one-shot HSE06": -1.127}], "agreement": {"margin": 0.02, "all methods": {"on_each_member's_sign": {"agree": 1, "disagree": 1}, "on_each_pair's_order": {"agree": 1, "disagree": 0}}, "r²SCAN against r²SCAN+rVV10": {"on_each_member's_sign": {"agree": 1, "disagree": 1}, "on_each_pair's_order": {"agree": 1, "disagree": 0}, "mean_difference": -0.093, "mean_absolute_difference_as_percent_of_the_mean_size": 13.5, "mean_absolute_difference_in_changes_between_members_as_percent_of_their_mean_size": 6.7}, "PBEsol against r²SCAN+rVV10": {"on_each_member's_sign": {"agree": 1, "disagree": 1}, "on_each_pair's_order": {"agree": 1, "disagree": 0}, "mean_difference": 0.015, "mean_absolute_difference_as_percent_of_the_mean_size": 15.1, "mean_absolute_difference_in_changes_between_members_as_percent_of_their_mean_size": 15.1}, "LDA against r²SCAN+rVV10": {"on_each_member's_sign": {"agree": 1, "disagree": 1}, "on_each_pair's_order": {"agree": 1, "disagree": 0}, "mean_difference": -0.229, "mean_absolute_difference_as_percent_of_the_mean_size": 33.3, "mean_absolute_difference_in_changes_between_members_as_percent_of_their_mean_size": 5.1}, "one-shot HSE06 against r²SCAN+rVV10": {"on_each_member's_sign": {"agree": 1, "disagree": 1}, "on_each_pair's_order": {"agree": 1, "disagree": 0}, "mean_difference": 0.0415, "mean_absolute_difference_as_percent_of_the_mean_size": 20.2, "mean_absolute_difference_in_changes_between_members_as_percent_of_their_mean_size": 20.2}}}, {"quantity": "the film's energy over the compound's usual crystal, against free HF at 0 K, in meV per cation", "methods_and_checks": ["Single points, in VASP unless another code is named, on r²SCAN+rVV10 structures that the learned potential PET-MAD searched, at 0 K with static nuclei. One-shot HSE06 is HSE06's energy and levels on r²SCAN+rVV10's orbitals, without self-consistency. It hasn't been checked against measurements. A search with twice the effort, from another seed, found a lower form, by over 0.02 J/m², in 3 of 34 films with an ending or moved ions that keep their phase. The largest gain was 0.09 J/m², or 8% of their mean surface energy. The records give the forms so found, but a film with no such start may have missed as much."], "members": [{"member": "n = 2", "r²SCAN+rVV10": 12.5, "r²SCAN": -13.2, "PBEsol": -4.0, "LDA": -23.4, "one-shot HSE06": -5.6}, {"member": "n = 4", "note": "Some of its molecules are on no cation, and its levels depend on how those are turned, so they aren't compared.", "r²SCAN+rVV10": -241.6, "r²SCAN": -250.3, "PBEsol": -219.6, "LDA": -290.5, "one-shot HSE06": -208.4}], "agreement": {"margin": 3.0, "all methods": {"on_each_member's_sign": {"agree": 1, "disagree": 1}, "on_each_pair's_order": {"agree": 1, "disagree": 0}}, "r²SCAN against r²SCAN+rVV10": {"on_each_member's_sign": {"agree": 1, "disagree": 1}, "on_each_pair's_order": {"agree": 1, "disagree": 0}, "mean_difference": -17.2, "mean_absolute_difference_as_percent_of_the_mean_size": 13.5, "mean_absolute_difference_in_changes_between_members_as_percent_of_their_mean_size": 6.7}, "PBEsol against r²SCAN+rVV10": {"on_each_member's_sign": {"agree": 1, "disagree": 1}, "on_each_pair's_order": {"agree": 1, "disagree": 0}, "mean_difference": 2.75, "mean_absolute_difference_as_percent_of_the_mean_size": 15.2, "mean_absolute_difference_in_changes_between_members_as_percent_of_their_mean_size": 15.2}, "LDA against r²SCAN+rVV10": {"on_each_member's_sign": {"agree": 1, "disagree": 1}, "on_each_pair's_order": {"agree": 1, "disagree": 0}, "mean_difference": -42.4, "mean_absolute_difference_as_percent_of_the_mean_size": 33.4, "mean_absolute_difference_in_changes_between_members_as_percent_of_their_mean_size": 5.1}, "one-shot HSE06 against r²SCAN+rVV10": {"on_each_member's_sign": {"agree": 1, "disagree": 1}, "on_each_pair's_order": {"agree": 1, "disagree": 0}, "mean_difference": 7.55, "mean_absolute_difference_as_percent_of_the_mean_size": 20.2, "mean_absolute_difference_in_changes_between_members_as_percent_of_their_mean_size": 20.2}}}, {"quantity": "the energy of the change from the bare film, against free HF at 0 K, in eV for each (HF taken up)", "methods_and_checks": ["Single points, in VASP unless another code is named, on r²SCAN+rVV10 structures that the learned potential PET-MAD searched, at 0 K with static nuclei. One-shot HSE06 is HSE06's energy and levels on r²SCAN+rVV10's orbitals, without self-consistency. It hasn't been checked against measurements. A search with twice the effort, from another seed, found a lower form, by over 0.02 J/m², in 3 of 34 films with an ending or moved ions that keep their phase. The largest gain was 0.09 J/m², or 8% of their mean surface energy. The records give the forms so found, but a film with no such start may have missed as much."], "members": [{"member": "n = 2", "r²SCAN+rVV10": -2.735, "r²SCAN": -2.62, "PBEsol": -2.416, "LDA": -2.807, "one-shot HSE06": -2.393}, {"member": "n = 4", "note": "Some of its molecules are on no cation, and its levels depend on how those are turned, so they aren't compared.", "r²SCAN+rVV10": -2.13, "r²SCAN": -2.021, "PBEsol": -1.855, "LDA": -2.205, "one-shot HSE06": -1.805}], "agreement": {"margin": 0.03, "all methods": {"on_each_member's_sign": {"agree": 2, "disagree": 0}, "on_each_pair's_order": {"agree": 1, "disagree": 0}}, "r²SCAN against r²SCAN+rVV10": {"on_each_member's_sign": {"agree": 2, "disagree": 0}, "on_each_pair's_order": {"agree": 1, "disagree": 0}, "mean_difference": 0.112, "mean_absolute_difference_as_percent_of_the_mean_size": 4.6, "mean_absolute_difference_in_changes_between_members_as_percent_of_their_mean_size": 1.0}, "PBEsol against r²SCAN+rVV10": {"on_each_member's_sign": {"agree": 2, "disagree": 0}, "on_each_pair's_order": {"agree": 1, "disagree": 0}, "mean_difference": 0.297, "mean_absolute_difference_as_percent_of_the_mean_size": 12.2, "mean_absolute_difference_in_changes_between_members_as_percent_of_their_mean_size": 7.3}, "LDA against r²SCAN+rVV10": {"on_each_member's_sign": {"agree": 2, "disagree": 0}, "on_each_pair's_order": {"agree": 1, "disagree": 0}, "mean_difference": -0.0735, "mean_absolute_difference_as_percent_of_the_mean_size": 3.0, "mean_absolute_difference_in_changes_between_members_as_percent_of_their_mean_size": 0.5}, "one-shot HSE06 against r²SCAN+rVV10": {"on_each_member's_sign": {"agree": 2, "disagree": 0}, "on_each_pair's_order": {"agree": 1, "disagree": 0}, "mean_difference": 0.334, "mean_absolute_difference_as_percent_of_the_mean_size": 13.7, "mean_absolute_difference_in_changes_between_members_as_percent_of_their_mean_size": 2.8}}}, {"quantity": "the mean surface stress, in N/m", "methods_and_checks": ["Single points, in VASP unless another code is named, on r²SCAN+rVV10 structures that the learned potential PET-MAD searched, at 0 K with static nuclei. One-shot HSE06 is HSE06's energy and levels on r²SCAN+rVV10's orbitals, without self-consistency. It hasn't been checked against measurements. A search with twice the effort, from another seed, found a lower form, by over 0.02 J/m², in 3 of 34 films with an ending or moved ions that keep their phase. The largest gain was 0.09 J/m², or 8% of their mean surface energy. The records give the forms so found, but a film with no such start may have missed as much."], "members": [{"member": "n = 2", "r²SCAN+rVV10": -0.54}, {"member": "n = 4", "note": "Some of its molecules are on no cation, and its levels depend on how those are turned, so they aren't compared.", "r²SCAN+rVV10": -1.19}]}]}